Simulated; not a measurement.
{"formula": "CmTaO4", "space_group": "P2/c", "property": "altermagnetism and spin splitting", "method": {"name": "r²SCAN", "program": "dft", "known_error": "Its classing of a given order agreed with a second analysis for all 137 antiferromagnets in our tests, so it is as sure as the calculated order and structure."}, "notes": ["These values belong to the calculated collinear order, which may well not be the real one, and another order would have others.", "The values leave out spin–orbit coupling.", "The remaining notes are on the crystal's structure and ground state.", "Nearly all the compounds of Cm from which the hull is built are copies of like elements' compounds, so a missing competing phase is likelier than usual.", "In a wide-gap oxide of Ti, V, Nb, Ta, Mo or W, the gap in r²SCAN is typically 0 to 15% below the measured edge of absorption, by our tests.", "With spin–orbit coupling a gap in r²SCAN is usually too narrow, so it needn't be nearer the real one than the gap without.", "r²SCAN can choose the wrong magnetic order, or give one to a crystal that really has none."], "values": {"is_altermagnet": false, "largest_spin_moment_within_a_sphere_μB": 6.43}, "structure": {"cell": {"a": 5.229, "b": 5.59, "c": 5.41, "beta": 96.72}, "sites": [["Cm", "2e", 0, 0.2341, 0.25], ["Ta", "2f", 0.5, 0.6875, 0.25], ["O", "4g", 0.2557, 0.0927, 0.6097], ["O", "4g", 0.2751, 0.4367, 0.993]], "relaxed_in": "r²SCAN", "starting_structure": "a guess, made by putting other elements into another crystal's structure, with its cell estimated from like compounds, by learned potentials and a fit to DFT's volumes"}, "ground_state": {"method": "r²SCAN", "program": "dft", "energy_above_hull_meV_per_atom": 0, "magnetic_order": "antiferromagnetic"}, "notes_on_the_results": {"notes": ["In the calculated order, spins are opposed in all of the Cm–Cm pairs at 3.76 Å and in all at 4.02 Å. The real crystal's pattern can be another.", "It isn't an altermagnet, since an inversion takes one spin's atoms to the other's, which makes the two spins' bands the same at every k-point. None of the orders that were searched is one."]}}